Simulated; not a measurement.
{"series": "Reactions with Ga(CH3)3 in the gas: exchange of ligands, by its Ga–CH3, at a precursor's F", "what_changes": "the precursor, which may be a fragment of one or the product of its earlier exchanges, and may never have been made", "about": "These values are gathered from the members' own records, and the series may have further members that aren't given here. A pair of members is compared in the methods that have both. The methods disagree on it if two put it in opposite orders, each by more than any stated margin, and it's otherwise too close to tell if one is within that margin. Signs are counted likewise. A percentage is null where the mean size is within the margin. Agreement between methods doesn't show that they're right.", "quantities": [{"quantity": "the reaction's enthalpy at 298 K, in kJ/mol", "methods_and_checks": ["Single points in def2-TZVPD in PySCF, on ωB97X-D3(BJ) structures (or in a few cases ωB97X-V's) that the learned potential OrbMol-v2 proposed, with harmonic thermal terms. Each is one reaction of free molecules in the gas, which was listed by rule, and the pair may react faster in another way. Against measurements on small molecules, ωB97M-V missed three of our five marks. Its reaction enthalpies are off by 7 kJ/mol on average (8%) in 27 cases with no transition metal, which passed, and by 20 (24%) in 14 with one, which missed. Its 16 rates of abstraction are off threefold on average, which passed. Its 12 other rates are off twentyfold, and their changes between like cases by 106%, which missed. The worst are its only two of transition metals: Ti(NMe2)4 with NH3 is ten million times too slow, for no known reason, and Fe(CO)4 with H2, which changes spin, 20,000 times too fast. Its 20 activation energies are off by 7 kJ/mol (42%), which missed. In that order CCSD(T), which lacks that Ti case, is off by 6%, 16%, elevenfold, eightfold and 21%. Four more cases have no calculated rate. Nearly all the rates are of silanes and germanes, and none is of Mo, W, Ru, Rh or Ir, nor of an exchange between centres, a silylation, an addition to an oxo or a transfer of O."], "members": [{"member": "AlF3 + Ga(CH3)3 → Al(CH3)F2 + Ga(CH3)2F", "note": "Its own record has doubts.", "ωB97M-V": 30.1, "PW6B95-D3(BJ)": 28.0, "PBE0-D3(BJ)": 28.9, "r²SCAN-D4": 30.0}, {"member": "GaF3 + Ga(CH3)3 → Ga(CH3)F2 + Ga(CH3)2F", "note": "Its own record has doubts.", "ωB97M-V": -74.3, "PW6B95-D3(BJ)": -76.7, "PBE0-D3(BJ)": -73.6, "r²SCAN-D4": -74.6}, {"member": "HfF4 + Ga(CH3)3 → Hf(CH3)F3 + Ga(CH3)2F", "ωB97M-V": 81.5, "PW6B95-D3(BJ)": 78.7, "PBE0-D3(BJ)": 80.7, "r²SCAN-D4": 81.7}, {"member": "InF3 + Ga(CH3)3 → In(CH3)F2 + Ga(CH3)2F", "note": "Its own record has doubts.", "ωB97M-V": -97.7, "PW6B95-D3(BJ)": -102.2, "PBE0-D3(BJ)": -98.8, "r²SCAN-D4": -98.5}, {"member": "IrF6 + Ga(CH3)3 → Ir(CH3)F5 + Ga(CH3)2F (IrF6 as a quartet) (Ir(CH3)F5 as a quartet)", "note": "Its own record has doubts.", "ωB97M-V": -135.4, "PW6B95-D3(BJ)": -133.2, "PBE0-D3(BJ)": -126.1, "r²SCAN-D4": -117.4}, {"member": "MoF6 + Ga(CH3)3 → Mo(CH3)F5 + Ga(CH3)2F", "ωB97M-V": -9.6, "PW6B95-D3(BJ)": -14.0, "PBE0-D3(BJ)": -4.6, "r²SCAN-D4": 9.5}, {"member": "NbF5 + Ga(CH3)3 → Nb(CH3)F4 + Ga(CH3)2F", "ωB97M-V": 27.2, "PW6B95-D3(BJ)": 23.1, "PBE0-D3(BJ)": 27.6, "r²SCAN-D4": 32.1}, {"member": "TaF5 + Ga(CH3)3 → Ta(CH3)F4 + Ga(CH3)2F", "ωB97M-V": 34.0, "PW6B95-D3(BJ)": 30.0, "PBE0-D3(BJ)": 33.3, "r²SCAN-D4": 36.4}, {"member": "TiF4 + Ga(CH3)3 → Ti(CH3)F3 + Ga(CH3)2F", "ωB97M-V": 54.0, "PW6B95-D3(BJ)": 52.0, "PBE0-D3(BJ)": 57.7, "r²SCAN-D4": 61.8}, {"member": "WF6 + Ga(CH3)3 → W(CH3)F5 + Ga(CH3)2F", "ωB97M-V": 40.8, "PW6B95-D3(BJ)": 37.4, "PBE0-D3(BJ)": 42.1, "r²SCAN-D4": 48.3}, {"member": "WOF4 + Ga(CH3)3 → WO(CH3)F3 + Ga(CH3)2F", "note": "Its own record has doubts.", "ωB97M-V": 4.5, "PW6B95-D3(BJ)": 2.0, "PBE0-D3(BJ)": 5.2, "r²SCAN-D4": 11.1}], "agreement": {"margin": 4.0, "all methods": {"on_each_member's_sign": {"agree": 9, "disagree": 1, "too_close_to_tell": 1}, "on_each_pair's_order": {"agree": 52, "disagree": 0, "too_close_to_tell": 3}}, "PW6B95-D3(BJ) against ωB97M-V": {"on_each_member's_sign": {"agree": 10, "disagree": 0, "too_close_to_tell": 1}, "on_each_pair's_order": {"agree": 53, "disagree": 0, "too_close_to_tell": 2}, "mean_difference": -2.73, "mean_absolute_difference_as_percent_of_the_mean_size": 5.8, "mean_absolute_difference_in_changes_between_members_as_percent_of_their_mean_size": 2.5}, "PBE0-D3(BJ) against ωB97M-V": {"on_each_member's_sign": {"agree": 11, "disagree": 0}, "on_each_pair's_order": {"agree": 53, "disagree": 0, "too_close_to_tell": 2}, "mean_difference": 1.57, "mean_absolute_difference_as_percent_of_the_mean_size": 4.2, "mean_absolute_difference_in_changes_between_members_as_percent_of_their_mean_size": 4.4}, "r²SCAN-D4 against ωB97M-V": {"on_each_member's_sign": {"agree": 10, "disagree": 1}, "on_each_pair's_order": {"agree": 52, "disagree": 0, "too_close_to_tell": 3}, "mean_difference": 5.94, "mean_absolute_difference_as_percent_of_the_mean_size": 11.5, "mean_absolute_difference_in_changes_between_members_as_percent_of_their_mean_size": 10.0}}}, {"quantity": "the enthalpy of the fastest path's highest saddle over the free reactants at 298 K, in kJ/mol", "methods_and_checks": ["Single points in def2-TZVPD in PySCF, on ωB97X-D3(BJ) structures (or in a few cases ωB97X-V's) that the learned potential OrbMol-v2 proposed, with harmonic thermal terms. Each is one reaction of free molecules in the gas, which was listed by rule, and the pair may react faster in another way. Against measurements on small molecules, ωB97M-V missed three of our five marks. Its reaction enthalpies are off by 7 kJ/mol on average (8%) in 27 cases with no transition metal, which passed, and by 20 (24%) in 14 with one, which missed. Its 16 rates of abstraction are off threefold on average, which passed. Its 12 other rates are off twentyfold, and their changes between like cases by 106%, which missed. The worst are its only two of transition metals: Ti(NMe2)4 with NH3 is ten million times too slow, for no known reason, and Fe(CO)4 with H2, which changes spin, 20,000 times too fast. Its 20 activation energies are off by 7 kJ/mol (42%), which missed. In that order CCSD(T), which lacks that Ti case, is off by 6%, 16%, elevenfold, eightfold and 21%. Four more cases have no calculated rate. Nearly all the rates are of silanes and germanes, and none is of Mo, W, Ru, Rh or Ir, nor of an exchange between centres, a silylation, an addition to an oxo or a transfer of O."], "members": [{"member": "IrF6 + Ga(CH3)3 → Ir(CH3)F5 + Ga(CH3)2F (IrF6 as a quartet) (Ir(CH3)F5 as a quartet)", "note": "Its own record has doubts.", "ωB97M-V": -123.6, "PW6B95-D3(BJ)": -111.4, "PBE0-D3(BJ)": -86.0, "r²SCAN-D4": -74.4}, {"member": "MoF6 + Ga(CH3)3 → Mo(CH3)F5 + Ga(CH3)2F", "ωB97M-V": 31.6, "PW6B95-D3(BJ)": 21.2, "PBE0-D3(BJ)": 31.3, "r²SCAN-D4": 17.1}, {"member": "WF6 + Ga(CH3)3 → W(CH3)F5 + Ga(CH3)2F", "ωB97M-V": 51.5, "PW6B95-D3(BJ)": 45.1, "PBE0-D3(BJ)": 53.3, "r²SCAN-D4": 40.0}, {"member": "WOF4 + Ga(CH3)3 → WO(CH3)F3 + Ga(CH3)2F", "note": "Its own record has doubts.", "ωB97M-V": 10.6, "PW6B95-D3(BJ)": 6.9, "PBE0-D3(BJ)": 16.4, "r²SCAN-D4": 13.2}], "agreement": {"margin": 4.0, "all methods": {"on_each_member's_sign": {"agree": 4, "disagree": 0}, "on_each_pair's_order": {"agree": 5, "disagree": 0, "too_close_to_tell": 1}}, "PW6B95-D3(BJ) against ωB97M-V": {"on_each_member's_sign": {"agree": 4, "disagree": 0}, "on_each_pair's_order": {"agree": 6, "disagree": 0}, "mean_difference": -2.08, "mean_absolute_difference_as_percent_of_the_mean_size": 15.0, "mean_absolute_difference_in_changes_between_members_as_percent_of_their_mean_size": 12.9}, "PBE0-D3(BJ) against ωB97M-V": {"on_each_member's_sign": {"agree": 4, "disagree": 0}, "on_each_pair's_order": {"agree": 6, "disagree": 0}, "mean_difference": 11.2, "mean_absolute_difference_as_percent_of_the_mean_size": 20.9, "mean_absolute_difference_in_changes_between_members_as_percent_of_their_mean_size": 21.5}, "r²SCAN-D4 against ωB97M-V": {"on_each_member's_sign": {"agree": 4, "disagree": 0}, "on_each_pair's_order": {"agree": 5, "disagree": 0, "too_close_to_tell": 1}, "mean_difference": 6.45, "mean_absolute_difference_as_percent_of_the_mean_size": 35.8, "mean_absolute_difference_in_changes_between_members_as_percent_of_their_mean_size": 37.6}}}]}